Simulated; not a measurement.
{"series": "Ordered monolayers: R = benzyl; bare Al(111); 4.84 molecules per nm²", "what_changes": "the head", "about": "These values are gathered from the members' own records, and the series may have further members that aren't given here. A pair of members is compared in the methods that have both. The methods disagree on it if two put it in opposite orders, each by more than any stated margin, and it's otherwise too close to tell if one is within that margin. Signs are counted likewise. A percentage is null where the mean size is within the margin. Agreement between methods doesn't show that they're right.", "quantities": [{"quantity": "the energy of the equation, per molecule, in eV", "methods_and_checks": ["Plane-wave PAW DFT in VASP 6.6.1, at 0 K with no vibrations. rev-vdW-DF2 relaxed the structures, and r²SCAN+rVV10, optB88-vdW and BEEF-vdW are single points on those. This slab is thin: in single points with six more planes, three layers bound 0.05 to 0.14 eV (3 to 4%) more weakly, and their changes of work function were up to 0.1 eV (8%) more negative. These calculations missed our marks against measured monolayers, as their changes of work function are off by 69 to 87%, mostly too negative, and their energies are unchecked. A second, harder search of 55 random layers found a packing over 0.1 eV lower for 3 of them, by up to 0.3 eV (16%). It moved their changes of work function, which depend strongly on the packing, by about 0.14 eV (12%) on average, and by up to 1.6 eV."], "members": [{"member": "R–COOH → RCOO* + ½ H₂", "rev-vdW-DF2": -2.08, "r²SCAN+rVV10": -2.16, "optB88-vdW": -2.38, "BEEF-vdW": -1.69}, {"member": "R–PO(OH)₂ → RPO₃H* + ½ H₂", "rev-vdW-DF2": -2.63, "r²SCAN+rVV10": -2.69, "optB88-vdW": -2.97, "BEEF-vdW": -2.08}, {"member": "R–SH → RS* + ½ H₂", "rev-vdW-DF2": -1.54, "r²SCAN+rVV10": -1.52, "optB88-vdW": -1.73, "BEEF-vdW": -1.2}], "agreement": {"margin": 0.1, "all methods": {"on_each_member's_sign": {"agree": 3, "disagree": 0}, "on_each_pair's_order": {"agree": 3, "disagree": 0}}, "r²SCAN+rVV10 against rev-vdW-DF2": {"on_each_member's_sign": {"agree": 3, "disagree": 0}, "on_each_pair's_order": {"agree": 3, "disagree": 0}, "mean_difference": -0.04, "mean_absolute_difference_as_percent_of_the_mean_size": 2.6, "mean_absolute_difference_in_changes_between_members_as_percent_of_their_mean_size": 9.2}, "optB88-vdW against rev-vdW-DF2": {"on_each_member's_sign": {"agree": 3, "disagree": 0}, "on_each_pair's_order": {"agree": 3, "disagree": 0}, "mean_difference": -0.277, "mean_absolute_difference_as_percent_of_the_mean_size": 13.3, "mean_absolute_difference_in_changes_between_members_as_percent_of_their_mean_size": 13.8}, "BEEF-vdW against rev-vdW-DF2": {"on_each_member's_sign": {"agree": 3, "disagree": 0}, "on_each_pair's_order": {"agree": 3, "disagree": 0}, "mean_difference": 0.427, "mean_absolute_difference_as_percent_of_the_mean_size": 20.5, "mean_absolute_difference_in_changes_between_members_as_percent_of_their_mean_size": 19.3}}}, {"quantity": "the change of work function, in eV", "methods_and_checks": ["Plane-wave PAW DFT in VASP 6.6.1, at 0 K with no vibrations. rev-vdW-DF2 relaxed the structures, and r²SCAN+rVV10, optB88-vdW and BEEF-vdW are single points on those. This slab is thin: in single points with six more planes, three layers bound 0.05 to 0.14 eV (3 to 4%) more weakly, and their changes of work function were up to 0.1 eV (8%) more negative. These calculations missed our marks against measured monolayers, as their changes of work function are off by 69 to 87%, mostly too negative, and their energies are unchecked. A second, harder search of 55 random layers found a packing over 0.1 eV lower for 3 of them, by up to 0.3 eV (16%). It moved their changes of work function, which depend strongly on the packing, by about 0.14 eV (12%) on average, and by up to 1.6 eV."], "members": [{"member": "R–COOH → RCOO* + ½ H₂", "rev-vdW-DF2": -1.45, "r²SCAN+rVV10": -1.6, "optB88-vdW": -1.4, "BEEF-vdW": -1.38}, {"member": "R–PO(OH)₂ → RPO₃H* + ½ H₂", "rev-vdW-DF2": -1.69, "r²SCAN+rVV10": -1.8, "optB88-vdW": -1.65, "BEEF-vdW": -1.62}, {"member": "R–SH → RS* + ½ H₂", "rev-vdW-DF2": -0.76, "r²SCAN+rVV10": -0.85, "optB88-vdW": -0.7, "BEEF-vdW": -0.7}], "agreement": {"margin": 0.3, "all methods": {"on_each_member's_sign": {"agree": 3, "disagree": 0}, "on_each_pair's_order": {"agree": 2, "disagree": 0, "too_close_to_tell": 1}}, "r²SCAN+rVV10 against rev-vdW-DF2": {"on_each_member's_sign": {"agree": 3, "disagree": 0}, "on_each_pair's_order": {"agree": 2, "disagree": 0, "too_close_to_tell": 1}, "mean_difference": -0.117, "mean_absolute_difference_as_percent_of_the_mean_size": 9.0, "mean_absolute_difference_in_changes_between_members_as_percent_of_their_mean_size": 6.5}, "optB88-vdW against rev-vdW-DF2": {"on_each_member's_sign": {"agree": 3, "disagree": 0}, "on_each_pair's_order": {"agree": 2, "disagree": 0, "too_close_to_tell": 1}, "mean_difference": 0.05, "mean_absolute_difference_as_percent_of_the_mean_size": 3.8, "mean_absolute_difference_in_changes_between_members_as_percent_of_their_mean_size": 2.2}, "BEEF-vdW against rev-vdW-DF2": {"on_each_member's_sign": {"agree": 3, "disagree": 0}, "on_each_pair's_order": {"agree": 2, "disagree": 0, "too_close_to_tell": 1}, "mean_difference": 0.0667, "mean_absolute_difference_as_percent_of_the_mean_size": 5.1, "mean_absolute_difference_in_changes_between_members_as_percent_of_their_mean_size": 1.1}}}]}